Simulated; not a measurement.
{"reaction": "RuCl2(CO)3 + N2H4 → Ru(NH2NH)Cl(CO)3 + HCl", "what": "Protolysis in the gas: the NH2NH of N2H4 takes the place of Cl on Ru, and that leaves with its H.", "about": "One reaction of two uncharged molecules in the gas. The first is a precursor for atomic layer or chemical vapour deposition, a fragment of one or the product of its earlier exchanges, and the other a co-reactant, etchant, by-product or radical that it may meet. Such reactions run where doses overlap, and are only analogues of those on a surface. The reaction was listed by rule, so the same pair may react faster in another way, and its molecules may never have been made. Each is taken as a monomer, though some, such as BH3 and many of Al's, dimerise. Formulas show which atoms are joined, and no multiple bonds.", "method": {"program": "PySCF 2.15.1, in Gaussian basis sets with density fitting. Elements beyond Kr have scalar-relativistic core potentials, and lighter ones no relativity.", "search": "The learned potential OrbMol-v2 searched each molecule's shapes, conformers and spins. It sought the path from random guesses with the bonds half made, and by drawing the free molecules together, and followed each saddle down on both sides. Isomers of one complex are taken to interconvert freely.", "structures": "The lowest few forms of each molecule and the lowest path's saddles were relaxed in ωB97X-D3(BJ), in def2-TZVP with def2-SVP on C and H. So were that path's intermediates, and the reactants' complex and the deepest one where the potential binds them by over 34 kJ/mol, in one whole spin. That functional also gave the harmonic vibrations (by finite differences), the dipoles, the Mayer bond orders and the Hirshfeld charges, whose free atoms are spherical, spin-restricted Hartree–Fock ones.", "energies": "Single points on those structures in def2-TZVPD, with no counterpoise correction. ωB97M-V is the main method, and each molecule has the spin that is lowest in it. Open shells are unrestricted, and so is a singlet saddle, pair's complex or molecule with a partly filled d shell, where ωB97X-D3(BJ) finds that lower. Those states were tested for stability only in that functional, from which the others start. The d⁰ molecules of Cr, Ru and Os were tested too, unless a doubt says otherwise, but are taken as open shells only where all four functionals prefer that by 8 kJ/mol or more, since exact exchange favours it. Other singlet molecules are restricted and untested. r²SCAN has no exact exchange, and usually puts barriers too low. Spin–orbit coupling is left out, but for the levels of free O, OH and halogen atoms, which are from separate first-order PBE0 runs in our DFT code.", "CCSD(T)": "On restricted Hartree–Fock orbitals with a frozen core, in def2-TZVPP, plus MP2's change on going to def2-QZVPP. It isn't extrapolated to a complete basis. Transition metals' outer s and p shells, and the d shells of Ga to Br and In to I, are correlated in these valence bases with no counterpoise correction, which overbinds their saddles and complexes (by up to 26 kJ/mol, or 39%, in a few tests in MP2).", "thermal_terms": "Ideal gases at 1 bar, of rigid rotors with unscaled harmonic vibrations, each in one conformer. The entropy of modes under about 100 cm⁻¹ is damped by Grimme's formula. All the methods share these terms.", "rates": "Transition-state theory from the free reactants over each saddle, with Eckart's tunnelling. That is in series with their meeting, as hard spheres 5 Å across, and with the products' parting, by detailed balance with such a meeting (or for a single product, with its falling apart at kT/h). They're forward rates, in the limit of high pressure, with any complex in a steady state. An error of 10 kJ/mol changes one eightfold at 300 °C. The shared entropies' error can be tenfold too, and isn't in the spread."}, "known_errors": ["Against measurements on small molecules, ωB97M-V missed three of our five marks. Its reaction enthalpies are off by 7 kJ/mol on average (8%) in 27 cases with no transition metal, which passed, and by 20 (24%) in 14 with one, which missed. Its 16 rates of abstraction are off threefold on average, which passed. Its 12 other rates are off twentyfold, and their changes between like cases by 106%, which missed. The worst are its only two of transition metals: Ti(NMe2)4 with NH3 is ten million times too slow, for no known reason, and Fe(CO)4 with H2, which changes spin, 20,000 times too fast. Its 20 activation energies are off by 7 kJ/mol (42%), which missed. In that order CCSD(T), which lacks that Ti case, is off by 6%, 16%, elevenfold, eightfold and 21%. Four more cases have no calculated rate. Nearly all the rates are of silanes and germanes, and none is of Mo, W, Ru, Rh or Ir, nor of an exchange between centres, a silylation, an addition to an oxo or a transfer of O.", "In 47 random cases with a rate, most of them small, a separate search from other random starts gave one over ten times higher in 1 (2%), by 300,000 times, and over ten times lower in 2.", "DFT refines only the potential's lowest saddle for a stage, unless that fails. "], "molecules": {"RuCl2(CO)3": {"spin": "singlet", "reacting_bonds": ["Ru–Cl 2.31 Å, order 0.95"], "charges_e": ["Ru +0.39"], "dipole_D": 5.61, "symmetry_number": 1}, "N2H4": {"spin": "singlet", "reacting_bonds": ["H–N 1.02 Å, order 0.99"], "dipole_D": 2.04, "symmetry_number": 2}, "Ru(NH2NH)Cl(CO)3": {"spin": "singlet", "reacting_bonds": ["Ru–N 2.06 Å, order 0.77; summed over that group's 2 donor atoms, 1.30"], "charges_e": ["Ru +0.33"], "dipole_D": 3.69, "symmetry_number": 1}, "HCl": {"spin": "singlet", "reacting_bonds": ["H–Cl 1.28 Å, order 0.99"], "dipole_D": 1.26, "symmetry_number": 1}}, "reaction_enthalpy_at_298_K_kJ_mol": {"ωB97M-V": -45.5, "PW6B95-D3(BJ)": -41.4, "PBE0-D3(BJ)": -40.1, "r²SCAN-D4": -49.5, "CCSD(T)": -61.7, "range": "21.6 kJ/mol, 45% of their mean size", "signs": "agree"}, "of_which_zero_point_kJ_mol": -6.5, "reaction_entropy_at_298_K_J_mol_K": -37.3, "ωB97M-V_reaction_free_energy_at_1_bar_kJ_mol": {"100 °C": -31.7, "200 °C": -28.4, "300 °C": -25.2, "400 °C": -22.2}, "paths": [{"whole_spin": "singlet", "tries": 250, "path": "The lowest found. A lower one may exist.", "stages": [{"saddle_between": "the reactants' complex and an intermediate that of the reacting bonds has only the old H–N and the new Ru–N, by descents on the potential, whose saddle is like this one", "imaginary_mode_cm-1": "208i", "enthalpy_over_the_free_reactants_at_298_K_kJ_mol": {"ωB97M-V": -34.3, "PW6B95-D3(BJ)": -30.5, "PBE0-D3(BJ)": -35.5, "r²SCAN-D4": -43.3, "CCSD(T)": -28.4, "range": "14.9 kJ/mol, 43% of their mean size", "signs": "agree"}, "of_which_zero_point_kJ_mol": 6.9, "entropy_at_298_K_J_mol_K": -173.9, "parting": ["Ru–Cl 3.03 Å, order 0.26", "H–N 1.02 Å, order 0.93"], "forming": ["Ru–N 2.10 Å, order 0.47; summed over that group's 2 donor atoms, 0.62", "H–Cl 2.37 Å, order 0.09"], "charge_on_the_first_reactants_atoms_e": -0.32, "structure_Å": "Ru 0.00 0.00 0.00; C -0.32 -1.33 -1.36; O -0.51 -2.13 -2.14; C -1.28 1.24 -0.82; O -1.66 2.15 -1.41; C 1.43 0.69 -0.92; O 2.33 1.12 -1.48; Cl 1.47 -1.49 1.16; Cl -3.03 -0.01 0.00; N -0.96 0.14 2.24; H -1.89 0.50 2.01; H -0.87 -0.18 3.19; N 0.07 1.03 1.83; H -0.11 2.01 2.02; H 0.94 0.73 2.28"}, {"saddle_between": "an intermediate that of the reacting bonds has only the old H–N and the new Ru–N and the products' complex, by descents on the potential, whose saddle is like this one", "imaginary_mode_cm-1": "230i", "enthalpy_over_the_free_reactants_at_298_K_kJ_mol": {"ωB97M-V": -52.0, "PW6B95-D3(BJ)": -47.0, "PBE0-D3(BJ)": -46.5, "r²SCAN-D4": -55.1, "CCSD(T)": -68.4, "range": "21.9 kJ/mol, 41% of their mean size", "signs": "agree"}, "of_which_zero_point_kJ_mol": -3.5, "entropy_at_298_K_J_mol_K": -164.1, "parting": ["Ru–Cl 4.24 Å, order 0.00", "H–N 2.43 Å, order 0.00"], "forming": ["Ru–N 2.06 Å, order 0.54; summed over that group's 2 donor atoms, 1.28", "H–Cl 1.28 Å, order 0.95"], "charge_on_the_first_reactants_atoms_e": -0.11, "structure_Å": "Ru 0.00 0.00 0.00; C -0.82 1.54 -0.75; O -1.33 2.46 -1.19; C -0.90 -1.18 -1.23; O -1.41 -1.90 -1.95; C 1.60 0.08 -1.11; O 2.56 0.12 -1.71; Cl 0.92 -1.90 1.11; Cl -3.38 -2.29 1.11; N -1.03 0.32 1.76; H -1.00 -0.55 2.30; H -2.29 -1.63 1.03; N 0.26 0.87 1.85; H 0.92 0.36 2.43; H 0.26 1.86 2.02"}], "lowest_complexes_found": [{"what": "the reactants' complex", "enthalpy_over_the_free_reactants_at_298_K_kJ_mol": {"ωB97M-V": -181.5, "PW6B95-D3(BJ)": -166.6, "PBE0-D3(BJ)": -170.2, "r²SCAN-D4": -171.4, "range": "14.9 kJ/mol, 9% of their mean size", "signs": "agree"}, "entropy_at_298_K_J_mol_K": -176.1, "parting": ["Ru–Cl 2.39 Å, order 0.82", "H–N 1.02 Å, order 0.97"], "forming": ["Ru–N 2.15 Å, order 0.48; summed over that group's 2 donor atoms, 0.51", "H–Cl 2.42 Å, order 0.08"], "charge_on_the_first_reactants_atoms_e": -0.2}, {"what": "an intermediate that of the reacting bonds has only the old H–N and the new Ru–N", "enthalpy_over_the_free_reactants_at_298_K_kJ_mol": {"ωB97M-V": -114.7, "PW6B95-D3(BJ)": -103.4, "PBE0-D3(BJ)": -109.6, "r²SCAN-D4": -111.7, "range": "11.3 kJ/mol, 10% of their mean size", "signs": "agree"}, "entropy_at_298_K_J_mol_K": -191.0, "parting": ["Ru–Cl 3.89 Å, order 0.00", "H–N 1.05 Å, order 0.83"], "forming": ["Ru–N 2.07 Å, order 0.55; summed over that group's 2 donor atoms, 1.10", "H–Cl 2.04 Å, order 0.23"], "other_bonds_between_the_two": ["Cl–H 2.05 Å, order 0.23"], "charge_on_the_first_reactants_atoms_e": -0.33}]}], "rates": {"°C": [100, 200, 300, 400], "log10_rate_constant_cm3_per_molecule_and_s": {"ωB97M-V": [-10.7, -11.6, -12.1, -12.4], "PW6B95-D3(BJ)": [-11.3, -12.0, -12.4, -12.7], "PBE0-D3(BJ)": [-10.6, -11.4, -12.0, -12.4], "r²SCAN-D4": [-9.7, -10.6, -11.3, -11.7], "CCSD(T)": [-11.5, -12.2, -12.6, -12.9], "range": [1.8, 1.6, 1.3, 1.2]}, "ωB97M-V_log10_chance_per_collision": [-1.4, -2.2, -2.8, -3.2], "ωB97M-V_limited_at_300_°C_by": "a saddle", "ωB97M-V_tunnelling_factor_at_the_highest_saddle": [1.0, 1.0, 1.0, 1.0]}, "doubts": ["Some of these results are doubtful; see the notes after them."], "notes_on_the_results": {"doubts": ["Its highest saddle lies below the free reactants in electronic energy, where transition-state theory overstates the rate. No barrier was sought on the way into the complex before it.", "At 100 °C and 1 bar a complex's free energy in ωB97M-V is 84 kJ/mol under both the free reactants' and the products'. So once collisions have cooled it the pair can be held there, and the products may come far more slowly than this rate, which counts only free reactants."]}, "run_times": ["search over shapes, conformers and spins, with the learned potential OrbMol-v2, 4 runs (2 to 13 atoms): 10 to 99 s each on 4 vCPUs (AMD EPYC, Intel Xeon).", "ωB97X-D3(BJ) relaxations and vibrations, and single points in four functionals, in PySCF, 2 runs (9 to 13 atoms): 884 to 1,761 s each on 8 vCPUs (AMD EPYC).", "ωB97X-D3(BJ) relaxations and vibrations, and single points in four functionals, in PySCF, 2 runs (2 to 6 atoms): 8 to 35 s each on 4 vCPUs (AMD EPYC).", "search for a reaction's path, with the learned potential OrbMol-v2, 3 runs (15 atoms): 330 to 576 s each on 16 vCPUs (AMD EPYC, Intel Xeon).", "ωB97X-D3(BJ) saddle search and vibrations, and single points in four functionals, in PySCF, 2 runs (15 atoms): 825 to 1,083 s each on 16 vCPUs (AMD EPYC, Intel Xeon).", "ωB97X-D3(BJ) relaxation of a complex, its vibrations, and single points in four functionals, in PySCF, 2 runs (15 atoms): 1,415 to 1,585 s each on 16 vCPUs (AMD EPYC).", "CCSD(T) in a triple-zeta basis, and MP2 in that and a quadruple-zeta one, in PySCF, 3 runs (13 to 15 atoms): 3,577 to 9,696 s each on 32 vCPUs (AMD EPYC, Intel Xeon).", "CCSD(T) in a triple-zeta basis, and MP2 in that and a quadruple-zeta one, in PySCF (9 atoms): 2,289 s on 16 vCPUs (AMD EPYC).", "CCSD(T) in a triple-zeta basis, and MP2 in that and a quadruple-zeta one, in PySCF, 2 runs (2 to 6 atoms): 4 to 22 s each on 4 vCPUs (AMD EPYC)."]}